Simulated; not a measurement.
{"formula": "RaSi7P10", "space_group": "P1", "property": "orbital make-up of the electronic states", "method": {"name": "r²SCAN, with Löwdin's projections of the states", "program": "our DFT code", "known_error": "In our tests on 61 crystals, our DFT code and VASP agreed within 0.05 eV on a centre and 1 point on a share nine times in ten, but another choice of orbitals often changes a share by 10 to 60% of itself, and typically moves a centre by 0.1 eV, or by 0.3 for an early metal's d and 0.7 for a metal's p."}, "notes": ["Our DFT code projects the states on free atoms' orbitals, made orthogonal by Löwdin's method, and our own script averages over energy, so counts and shares are approximate.", "A shell's centre is the mean energy of the middle 80% of its filled states, over all its element's atoms, and its marks are the means around their 10% and 90% points. Its count includes its share of the bonds, so a formally empty shell has one too.", "Energies are from the valence-band top, and states are counted down to −17 eV. A shell may have gaps between its marks, so its centre is a mean and needn't be a level. Weight in a distant band can pull a mark far out, and the centre too.", "The shares of the highest filled and the lowest empty state are means over any states that are degenerate with them. Those within 0.3 eV can differ, since a flatter band nearby can outweigh that state.", "The rest of the states lies in shells that aren't named, such as most elements' outer s, or in no orbital, as between the atoms. Most metals' empty p shells aren't projected on, so their neighbours' counts and shares take in part of that weight.", "The empty d shell of Ra is projected on for the shares, and not for the counts.", "The d shell of Ra is wide enough to take in part of the neighbours' states, so its weight in the filled states can be too high.", "The values leave out spin–orbit coupling.", "The remaining notes are on the crystal's structure and ground state.", "Nearly all the compounds of Ra from which the hull is built are copies of like elements' compounds, so a missing competing phase is likelier than usual."], "values": {"filled_shells": {"Si 3p": {"electrons_per_atom": 2.5, "centre_eV": null, "lower_mark_eV": null, "upper_mark_eV": -2.0}, "P 3p": {"electrons_per_atom": 3.8, "centre_eV": -3.16, "lower_mark_eV": -7.5, "upper_mark_eV": -0.7}}, "shares_within_0.3_eV_of_the_valence_band_top_percent": {"P 3p": 81, "Si 3p": 6, "Ra 6d": 4, "the rest": 9}, "shares_within_0.3_eV_of_the_conduction_band_bottom_percent": {"Si 3p": 36, "P 3p": 19, "Ra 6d": 10, "the rest": 35}, "shares_of_the_highest_filled_state_percent": {"P 3p": 81, "Si 3p": 7, "Ra 6d": 2, "the rest": 10}, "shares_of_the_lowest_empty_state_percent": {"Si 3p": 39, "P 3p": 15, "Ra 6d": 14, "the rest": 32}}, "structure": {"cell": {"a": 6.238, "b": 8.198, "c": 8.234, "alpha": 106.83, "beta": 98.68, "gamma": 105.33}, "sites": [["Ra", "1a", -0.0109, -0.0012, -0.0034], ["Si", "1a", 0.0329, 0.8234, 0.4453], ["Si", "1a", 0.2283, 0.5846, 0.0857], ["Si", "1a", 0.4059, 0.2982, 0.7364], ["Si", "1a", 0.4786, 0.6421, 0.5205], ["Si", "1a", 0.5609, 0.01, 0.3611], ["Si", "1a", 0.6576, 0.3827, 0.1703], ["Si", "1a", 0.9377, 0.4638, 0.6165], ["P", "1a", 0.0939, 0.3579, 0.815], ["P", "1a", 0.1999, 0.7242, 0.6416], ["P", "1a", 0.271, 0.0898, 0.4563], ["P", "1a", 0.3467, 0.4333, 0.2516], ["P", "1a", 0.4431, 0.8426, 0.0831], ["P", "1a", 0.5376, 0.1706, 0.911], ["P", "1a", 0.6561, 0.5514, 0.7212], ["P", "1a", 0.747, 0.905, 0.5531], ["P", "1a", 0.8253, 0.2541, 0.3469], ["P", "1a", 0.9111, 0.6366, 0.1644]], "relaxed_in": "r²SCAN", "starting_structure": "a guess, made by putting other elements into another crystal's structure, with its cell estimated from like compounds, by learned potentials and a fit to DFT's volumes"}, "ground_state": {"method": "r²SCAN", "program": "our DFT code", "energy_above_hull_meV_per_atom": 0, "magnetic_order": "none"}, "notes_on_the_results": {"notes": ["Part of Si 3p lies far down, among the s bands, which pull its lower mark down to −11.6 eV, and can pull its centre too, which comes out at −5.50 eV, so neither is given as a value.", "The remaining notes are on the crystal's structure and ground state.", "At its size, the gap in r²SCAN is typically 20 to 40% too narrow, by our tests, and can be under half the real one."]}, "run_times": {"this_property": ["Our DFT code, r²SCAN single point with density of states, 2 runs (18 atoms, 80 k-points, 640-point k-mesh for the density of states): 3.4 to 4.1 min each on 16 vCPUs (Intel Xeon).", "Of these, the runs added for the analysis of the shells (methods run: r²SCAN) used 55 vCPU-minutes.", "Of these, the runs added for the analysis of the band edges (methods run: r²SCAN) used 65 vCPU-minutes.", "A calculation may also rest on runs that weren't added for it."]}}